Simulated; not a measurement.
{"formula": "Sr6MgRu2O12", "space_group": "C2/m", "property": "magnetic ground state among collinear orders", "method": {"name": "r²SCAN", "program": "dft", "known_error": "On insulators without a U in our tests, it told rightly whether a magnet has a net moment or is an antiferromagnet in 124 of 135, missed measured ordered moments by 0.4 μB on average, and gave an order to 9 of 22 that really have none. Its competing phases and elements may have used one too. Put on one zero, their energies agreed within 0.13 meV per atom in nine of ten, but about one magnetic run in fifty ended in another state."}, "notes": ["The moments are spins alone, and a site's is that within a sphere whose radius is about 0.4 of its atom's shortest bond. That holds only a third to three quarters of a 4d or 5d ion's spin.", "A label such as O3 counts that element's sites, in the structure's order."], "caution": "Some of these results are doubtful; see the notes after them.", "values": {"magnetic_order": "antiferromagnetic", "kind_of_order_is_decided_in_this_method": true, "net_moment_μB_per_formula_unit": 0.0, "site_moments_μB": {"Ru": [1.4, -1.4], "O3": [0.08, -0.08], "O4": [0.1, -0.1], "O5": [0.16, -0.16]}, "list_of_orders": [{"order": "the ground state's order (spins opposed in all of the Ru–Ru pairs at 3.96 Å, all at 5.47 Å, all at 6.85 Å and half at 6.90 Å)", "energy_meV_per_magnetic_atom": -99}, {"order": "spins opposed in all of the Ru–Ru pairs at 3.96 Å, all at 5.47 Å, none at 6.85 Å and half at 6.90 Å", "energy_meV_per_magnetic_atom": -99}, {"order": "spins opposed in all of the Ru–Ru pairs at 3.96 Å, none at 5.47 Å, all at 6.85 Å and half at 6.90 Å", "energy_meV_per_magnetic_atom": -90}, {"order": "spins opposed in all of the Ru–Ru pairs at 3.96 Å, none at 5.47 Å, none at 6.85 Å and half at 6.90 Å", "energy_meV_per_magnetic_atom": -89}, {"order": "parallel spins", "energy_meV_per_magnetic_atom": 0}]}, "structure": {"cell": {"a": 16.541, "b": 5.516, "c": 6.903, "beta": 113.54}, "sites": [["Sr", "4i", 0.1128, 0, 0.7081], ["Sr", "4i", 0.2084, 0, 0.2913], ["Sr", "4i", 0.4512, 0, 0.7107], ["Mg", "2a", 0, 0, 0], ["Ru", "4i", 0.334, 0, 0.001], ["O", "4e", 0.25, 0.25, 0], ["O", "4i", 0.057, 0, 0.3317], ["O", "4i", 0.281, 0, 0.6839], ["O", "4i", 0.3853, 0, 0.315], ["O", "8j", 0.086, 0.2585, -0.0002]], "relaxed_in": "r²SCAN", "starting_structure": "a guess, made by putting other elements into another crystal's structure, and relaxing or resizing it with learned potentials"}, "ground_state": {"method": "r²SCAN", "program": "dft", "energy_above_hull_meV_per_atom": 0}, "notes_on_the_results": {"notes": ["By their coarse meshes of k-points, the list's energies can be several meV off.", "Spins are opposed in all of the Ru–Ru pairs at 3.91 Å and in all at 5.50 Å. The spins form alternating (100) layers, 2.5 to 5.0 Å apart. The pairs that O bridges at over 140° are Ru–O–Ru at 3.91 Å (180°), all opposed.", "This is the lowest state found from 13 collinear starts. The list's distances and energies, per Ru, are from rougher runs with fewer k-points, on the structure relaxed from parallel spins. With the two compared states relaxed and with the full k-points, this state lies 111 meV per Ru below parallel spins. The list leaves out further states, from −66 up.", "Without a U, the gap in r²SCAN of a compound with moments on an open d shell can be several times too narrow.", "The ground state leaves out spin–orbit coupling, which is strong on Ru, and can change or remove the moments, and with them the order and any gap."]}}